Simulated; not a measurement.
{"reaction": "Pt(MeCp)(CH3)3 + CH3SH → Pt(CH3S)(MeCp)(CH3)2 + CH4", "what": "Protolysis in the gas: the CH3S of CH3SH takes the place of CH3 on Pt, and that leaves with its H.", "abbreviations": {"MeCp": "methylcyclopentadienyl, C6H7"}, "about": "One reaction of two uncharged molecules in the gas. The first is a precursor for atomic layer or chemical vapour deposition, a fragment of one or the product of its earlier exchanges, and the other a co-reactant, etchant, by-product or radical that it may meet. Such reactions run where doses overlap, and are only analogues of those on a surface. The reaction was listed by rule, so the same pair may react faster in another way, and its molecules may never have been made. Each is taken as a monomer, though some, such as BH3 and many of Al's, dimerise. Formulas show which atoms are joined, and no multiple bonds.", "method": {"program": "PySCF 2.15.1, in Gaussian basis sets with density fitting. Elements beyond Kr have scalar-relativistic core potentials, and lighter ones no relativity.", "search": "The learned potential OrbMol-v2 searched each molecule's shapes, conformers and spins. It sought the path from random guesses with the bonds half made, and by drawing the free molecules together, and followed each saddle down on both sides. Isomers of one complex are taken to interconvert freely.", "structures": "The lowest few forms of each molecule and the lowest path's saddles were relaxed in ωB97X-D3(BJ), in def2-TZVP with def2-SVP on C and H. So were that path's intermediates, and the reactants' complex and the deepest one where the potential binds them by over 34 kJ/mol, in one whole spin. That functional also gave the harmonic vibrations (by finite differences), the dipoles, the Mayer bond orders and the Hirshfeld charges, whose free atoms are spherical, spin-restricted Hartree–Fock ones.", "energies": "Single points on those structures in def2-TZVPD, with no counterpoise correction. ωB97M-V is the main method, and each molecule has the spin that is lowest in it. Open shells are unrestricted, and so is a singlet saddle, pair's complex or molecule with a partly filled d shell, where ωB97X-D3(BJ) finds that lower. Those states were tested for stability only in that functional, from which the others start. The d⁰ molecules of Cr, Ru and Os were tested too, unless a doubt says otherwise, but are taken as open shells only where all four functionals prefer that by 8 kJ/mol or more, since exact exchange favours it. Other singlet molecules are restricted and untested. r²SCAN has no exact exchange, and usually puts barriers too low. Spin–orbit coupling is left out, but for the levels of free O, OH and halogen atoms, which are from separate first-order PBE0 runs in our DFT code.", "thermal_terms": "Ideal gases at 1 bar, of rigid rotors with unscaled harmonic vibrations, each in one conformer. The entropy of modes under about 100 cm⁻¹ is damped by Grimme's formula. All the methods share these terms.", "rates": "Transition-state theory from the free reactants over each saddle, with Eckart's tunnelling. That is in series with their meeting, as hard spheres 5 Å across, and with the products' parting, by detailed balance with such a meeting (or for a single product, with its falling apart at kT/h). They're forward rates, in the limit of high pressure, with any complex in a steady state. An error of 10 kJ/mol changes one eightfold at 300 °C. The shared entropies' error can be tenfold too, and isn't in the spread."}, "known_errors": ["Against measurements on small molecules, ωB97M-V missed three of our five marks. Its reaction enthalpies are off by 7 kJ/mol on average (8%) in 27 cases with no transition metal, which passed, and by 20 (24%) in 14 with one, which missed. Its 16 rates of abstraction are off threefold on average, which passed. Its 12 other rates are off twentyfold, and their changes between like cases by 106%, which missed. The worst are its only two of transition metals: Ti(NMe2)4 with NH3 is ten million times too slow, for no known reason, and Fe(CO)4 with H2, which changes spin, 20,000 times too fast. Its 20 activation energies are off by 7 kJ/mol (42%), which missed. In that order CCSD(T), which lacks that Ti case, is off by 6%, 16%, elevenfold, eightfold and 21%. Four more cases have no calculated rate. Nearly all the rates are of silanes and germanes, and none is of Mo, W, Ru, Rh or Ir, nor of an exchange between centres, a silylation, an addition to an oxo or a transfer of O.", "In 47 random cases with a rate, most of them small, a separate search from other random starts gave one over ten times higher in 1 (2%), by 300,000 times, and over ten times lower in 2.", "DFT refines only the potential's lowest saddle for a stage, unless that fails. "], "molecules": {"Pt(MeCp)(CH3)3": {"spin": "singlet", "reacting_bonds": ["Pt–C 2.05 Å, order 0.95"], "charges_e": ["Pt +0.49"], "dipole_D": 1.75, "symmetry_number": 1}, "CH3SH": {"spin": "singlet", "reacting_bonds": ["H–S 1.34 Å, order 0.98"], "dipole_D": 1.59, "symmetry_number": 1}, "Pt(CH3S)(MeCp)(CH3)2": {"spin": "singlet", "reacting_bonds": ["Pt–S 2.29 Å, order 0.90"], "charges_e": ["Pt +0.47"], "dipole_D": 3.3, "symmetry_number": 1}, "CH4": {"spin": "singlet", "reacting_bonds": ["H–C 1.10 Å, order 1.00"], "dipole_D": 0.0, "symmetry_number": 12}}, "reaction_enthalpy_at_298_K_kJ_mol": {"ωB97M-V": -70.9, "PW6B95-D3(BJ)": -79.2, "PBE0-D3(BJ)": -77.3, "r²SCAN-D4": -78.8, "range": "8.3 kJ/mol, 11% of their mean size", "signs": "agree"}, "of_which_zero_point_kJ_mol": 5.0, "reaction_entropy_at_298_K_J_mol_K": -43.0, "ωB97M-V_reaction_free_energy_at_1_bar_kJ_mol": {"100 °C": -55.3, "200 °C": -51.7, "300 °C": -48.2, "400 °C": -44.8}, "paths": [{"whole_spin": "singlet", "tries": 176, "path": "The lowest found. A lower one may exist.", "stages": [{"saddle_between": "the reactants' complex and the products' complex, by descents on the potential, whose saddle is like this one", "imaginary_mode_cm-1": "1229i", "enthalpy_over_the_free_reactants_at_298_K_kJ_mol": {"ωB97M-V": 140.8, "PW6B95-D3(BJ)": 131.2, "PBE0-D3(BJ)": 111.2, "r²SCAN-D4": 100.8, "range": "40.0 kJ/mol, 33% of their mean size", "signs": "agree"}, "of_which_zero_point_kJ_mol": -4.2, "entropy_at_298_K_J_mol_K": -174.3, "parting": ["Pt–C 2.25 Å, order 0.55", "H–S 1.64 Å, order 0.47"], "forming": ["Pt–S 2.47 Å, order 0.54", "H–C 1.48 Å, order 0.34"], "other_bonds_between_the_two": ["Pt–H 1.86 Å, order 0.14"], "charge_on_the_first_reactants_atoms_e": 0.07, "structure_Å": "Pt 0.00 0.00 0.00; C -0.42 -0.38 -1.97; H -0.57 -1.47 -2.08; H -1.33 0.13 -2.33; H 0.42 -0.09 -2.61; C 2.16 -0.44 -0.44; H 2.04 -1.45 -0.87; H 3.02 -0.51 0.25; H 2.44 0.27 -1.22; C 0.25 1.93 -0.55; H 0.77 2.44 0.28; H -0.74 2.38 -0.71; H 0.85 1.99 -1.46; C -2.33 2.13 2.01; H -2.69 2.31 3.03; H -2.98 2.68 1.31; H -1.32 2.55 1.93; C -2.31 0.67 1.69; C -2.39 -0.37 2.58; H -2.49 -0.28 3.66; C -2.25 -1.62 1.85; H -2.28 -2.62 2.31; C -2.13 -1.36 0.51; H -2.11 -2.09 -0.29; C -2.07 0.11 0.34; H -2.58 0.58 -0.51; C 1.10 -1.28 2.90; H 1.70 -1.24 3.83; H 0.12 -1.72 3.13; H 1.62 -1.92 2.17; S 0.90 0.40 2.27; H 1.66 0.07 0.85"}]}], "rates": {"°C": [100, 200, 300, 400], "log10_rate_constant_cm3_per_molecule_and_s": {"ωB97M-V": [-34.7, -30.6, -27.8, -25.8], "PW6B95-D3(BJ)": [-33.4, -29.5, -26.9, -25.1], "PBE0-D3(BJ)": [-30.6, -27.3, -25.1, -23.5], "r²SCAN-D4": [-29.1, -26.2, -24.2, -22.7], "range": [5.6, 4.4, 3.6, 3.1]}, "ωB97M-V_log10_chance_per_collision": [-25.3, -21.2, -18.4, -16.5], "ωB97M-V_limited_at_300_°C_by": "a saddle", "ωB97M-V_tunnelling_factor_at_the_highest_saddle": [3.2, 1.9, 1.5, 1.4]}, "run_times": ["search over shapes, conformers and spins, with the learned potential OrbMol-v2, 2 runs (26 to 27 atoms): 128 to 144 s each on 16 vCPUs (AMD EPYC, Intel Xeon).", "ωB97X-D3(BJ) relaxations and vibrations, and single points in four functionals, in PySCF, 2 runs (26 to 27 atoms): 2,424 to 5,431 s each on 8 vCPUs (AMD EPYC, Intel Xeon).", "search over shapes, conformers and spins, with the learned potential OrbMol-v2, 2 runs (5 to 6 atoms): 9 to 18 s each on 4 vCPUs (AMD EPYC, Intel Xeon).", "ωB97X-D3(BJ) relaxations and vibrations, and single points in four functionals, in PySCF, 2 runs (5 to 6 atoms): 15 to 39 s each on 4 vCPUs (AMD EPYC).", "search for a reaction's path, with the learned potential OrbMol-v2, 2 runs (32 atoms): 1,775 to 1,979 s each on 16 vCPUs (AMD EPYC).", "ωB97X-D3(BJ) saddle search and vibrations, and single points in four functionals, in PySCF (32 atoms): 2,612 s on 16 vCPUs (AMD EPYC)."]}